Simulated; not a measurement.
{"material": "Fm-3m Ir(111) on R-3m GaGeTe(0001)", "family": "metals on semiconductors and insulators", "design": {"substrate": "GaGeTe", "film": "Ir", "fit": 1}, "method": "One abrupt interface between two stoichiometric slabs in vacuum, at 0 K, with the film strained to the substrate. Indices are on the axes of each space group's standard setting. Each crystal was relaxed beforehand in r²SCAN+rVV10 in VASP. The learned potential PET-MAD ranked its faces and endings, and with D3 chose the arrangement, and but for magnetic metals and some other magnets set the film's thinning and inner displacements and each slab's far face, which DFT holds as they are. r²SCAN+rVV10 in our DFT code (PAW, 480 eV, dipole correction) relaxed up to 6 Å on each side of the interface, and the same atoms of each slab alone, for up to three pairs of endings. The values are those of the pair with the highest work of separation less the cost of its two cuts, which is the potential's less what the bare slabs gain in DFT. Band edges are those of the unstrained bulk crystals in HSE06, plus any spin–orbit shift from r²SCAN in VASP, lined up by the atoms' potentials in each slab's middle, and followed to the interface along any field there.", "check_against_measurements": {"summary": "The barriers were compared with published measurements on 249 pairs, whatever face was measured and with a pair's two barriers related by its measured gap, and were 0.45 eV off for electrons and 0.53 for holes (root mean square), with the largest misses on wide gaps. Their differences between two substrates under one metal beat predicting none, though for electrons only narrowly without the gaps of over 5 eV, but those between two metals on one substrate didn't: they were 0.44 eV off against 0.38, though 70% of those measured at 0.2 eV or more had the right sign. The works were compared with those of 62 pairs, mostly from liquid drops on ceramics or glass and then raised by 28% (the median by which the solid metals' calculated surface energies exceed their liquids' measured surface tensions), and were 0.76 J/m² too high on average, most of all on nitrides, SiC and diamond, and their differences were worse than predicting none (1.04 against 0.54 J/m²). The dipole is unchecked. Where two metals' barriers were calculated to differ by 0.65 eV or more, the measured difference was typically a third of that, so a ranking of metals is the calculation's, and may not hold in real contacts. The 25 electron barriers that were calculated at 0.6 eV or less, with 1.5 eV or more for holes, were 0.5 eV too low on average. About a fifth of the library was added after this comparison: most of its magnets, ordered alloys and semimetals, every crystal of over 24 atoms, and those with Pr, Nd or a noble gas. Eleven electron barriers with those metals, seven of them Cr's, were then 0.77 eV off, or 0.43 without Cr on BN, which was 2.2 eV too low. Three more were stopped unfinished.", "properties": {"electron barrier": {"bar": "missed, with an error in a change of substrate of 0.63 eV, against a bar of 0.40 and 1.31 for predicting no change", "least_change_taken_as_resolved": "0.65 eV"}, "hole barrier": {"bar": "missed, with an error in a change of substrate of 0.80 eV, against a bar of 0.40 and 1.71 for predicting no change", "least_change_taken_as_resolved": "0.8 eV"}}, "failed": {"a barrier's change between two metals on one substrate": "an error of 0.44 eV, against a bar of 0.40 and 0.38 for predicting no change", "work of separation": "an error in a change of 1.04 J/m², against a bar of 0.45 and 0.54 for predicting no change"}}, "known_limit": "Against measurements of liquid metals on crystals with a gap, this method's works of separation did worse than predicting no change. They are those of ideal, clean faces, and can be many times the measured ones, above all on diamond, SiC and nitrides. Our DFT code often warns that a k-mesh, which is shifted off Γ, lacks the crystal's symmetry. For 107 bulk crystals with that warning, the HSE06 gaps were within 0.1 eV of VASP's. Its effect on the slabs is untested.", "warnings": ["Spin–orbit coupling may close or invert GaGeTe's gap, which these edges don't allow for, so they may be out by a few tenths of an eV.", "Nothing tests how far the two crystals would react in time, or whether this interface could be grown. Other faces, endings or oxygen contents can give very different values."], "substrate": {"formula": "GaGeTe", "space_group": "R-3m", "lattice_lengths_A": [4.054, 4.054, 35.182], "face": "(0001)", "cells_in_the_ending": 1, "outer_planes_before_relaxing": "Te, Ga at 1.3 Å", "on_the_relaxed_bare_face": "each element's outermost atom lies at a depth of 0.0 Å for Te, 1.3 Å for Ga and 3.7 Å for Ge", "hse06_gap_eV": 0.8, "r2scan_rvv10_gap_without_spin_orbit_coupling_eV": 0.51, "spin_orbit_coupling_included": true, "bare_ionisation_energy_eV": 4.62, "bare_electron_affinity_eV": 3.82}, "film": {"formula": "Ir", "space_group": "Fm-3m", "lattice_lengths_A": [3.833, 3.833, 3.833], "face": "(111)", "cells_in_the_ending": 1, "outer_planes_before_relaxing": "Ir, Ir at 2.2 Å", "note": "The lattice lengths are the unstrained crystal's, and the bare levels the strained film's.", "bare_work_function_eV": 5.63}, "fit": "9 cells of Ir(111) on 4 of GaGeTe(0001), with [01-1] along [1-210], in 56.9 Å² and 102 atoms; the film is strained by −0.3% and −0.3% in the plane and +0.3% along its normal", "values": {"electron_barrier_eV": 0.47, "hole_barrier_eV": 0.34, "work_of_separation_J_per_m2": 1.2, "shortest_distance_across_A": 2.63, "interface_dipole_eV": 1.35}, "standard_errors": {}, "definitions": {"electron_barrier_eV": "The substrate's conduction edge less the Fermi level.", "hole_barrier_eV": "The Fermi level less the substrate's valence edge.", "work_of_separation_J_per_m2": "The energy to part the interface into two relaxed slabs, with the film still strained.", "shortest_distance_across_A": "The shortest distance between an atom of the substrate and one of the film.", "interface_dipole_eV": "How far joining raises the film's levels against the substrate's, from where a common vacuum level puts them."}, "search": ["the learned potential PET-MAD, with D3's dispersion, relaxed 32 placings, and has a work of separation of 1.12 J/m² for this one", "GaGeTe ends, before relaxing and in one cell of its face, in Te, Ga at 1.3 Å"], "other_endings": [], "bonding": "shortest distance across 2.63 Å (Ir–Te, the film's atom first); contacts within 1.17 times their covalent radii and 0.7 Å of both atoms' shortest: Ir–Te 10.5 per nm² at 2.63–2.77 Å", "structure": {"cell_A": [[8.108, 0.0, 0.0], [-4.054, 7.022, 0.0], [0.0, 0.0, 48.0]], "symbols": "Te Ga Ge Ge Ga Te Te Ga Ge Ge Ga Te Te Ga Ge Ge Ga Te Te Ga Ge Ge Ga Te Te Ga Ge Ge Ga Te Te Ga Ge Ge Ga Te Te Ga Ge Ge Ga Te Te Ga Ge Ge Ga Te Ir Ir Ir Ir Ir Ir Ir Ir Ir Ir Ir Ir Ir Ir Ir Ir Ir Ir Ir Ir Ir Ir Ir Ir Ir Ir Ir Ir Ir Ir Ir Ir Ir Ir Ir Ir Ir Ir Ir Ir Ir Ir Ir Ir Ir Ir Ir Ir Ir Ir Ir Ir Ir Ir", "substrate_atoms": 48, "positions_from_the_learned_potential_A": [[0.01, 0.0, 7.23], [2.03, 1.17, 8.49], [2.03, 1.17, 10.91], [0.0, 2.34, 11.72], [-0.0, 2.34, 14.15], [2.03, 3.51, 15.41], [0.0, 2.34, 18.97], [-2.03, 3.51, 20.23], [2.03, 3.51, 22.66], [2.03, 1.17, 23.49], [2.08, 1.21, 25.94], [-0.0, 2.4, 27.15], [-2.02, 3.51, 7.23], [0.01, 4.68, 8.49], [0.0, 4.68, 10.91], [-2.03, 5.85, 11.72], [-2.03, 5.85, 14.15], [-0.0, 7.02, 15.41], [-2.03, 5.85, 18.97], [-4.05, 7.02, 20.23], [-0.0, 7.02, 22.66], [-0.0, 4.68, 23.41], [0.01, 4.68, 25.8], [-1.97, 5.82, 27.14], [4.06, 0.0, 7.23], [6.09, 1.17, 8.49], [6.08, 1.17, 10.91], [4.05, 2.34, 11.72], [4.05, 2.34, 14.15], [6.08, 3.51, 15.41], [4.05, 2.34, 18.97], [2.03, 3.51, 20.23], [6.08, 3.51, 22.66], [6.08, 1.17, 23.49], [6.02, 1.21, 25.94], [4.05, 2.34, 27.4], [2.03, 3.51, 7.23], [4.06, 4.68, 8.49], [4.05, 4.68, 10.91], [2.03, 5.85, 11.72], [2.03, 5.85, 14.15], [4.05, 7.02, 15.41], [2.03, 5.85, 18.97], [-0.0, 7.02, 20.23], [4.05, 7.02, 22.66], [4.05, 4.68, 23.49], [4.06, 4.61, 25.94], [1.98, 5.83, 27.14], [1.34, 2.37, 40.77], [1.33, 3.93, 38.6], [-0.02, 3.15, 36.4], [1.33, 2.37, 34.15], [1.32, 3.94, 31.91], [-0.02, 3.12, 29.69], [2.69, 4.71, 40.77], [2.69, 6.27, 38.6], [1.33, 5.49, 36.4], [2.68, 4.71, 34.15], [2.68, 6.26, 31.98], [1.36, 5.5, 29.69], [-0.02, 0.03, 40.77], [-0.02, 1.59, 38.6], [6.74, 0.81, 36.4], [8.09, 0.03, 34.15], [-0.01, 1.59, 31.98], [6.75, 0.8, 29.83], [4.04, 2.37, 40.77], [4.04, 3.93, 38.6], [2.68, 3.15, 36.4], [4.04, 2.37, 34.16], [4.04, 3.92, 31.98], [2.69, 3.15, 29.79], [-2.72, 4.71, 40.77], [-2.72, 6.27, 38.6], [4.04, 5.49, 36.4], [-2.71, 4.71, 34.15], [-2.71, 6.26, 31.98], [4.04, 5.49, 29.83], [2.69, 0.03, 40.77], [2.69, 1.59, 38.6], [1.33, 0.81, 36.4], [2.69, 0.02, 34.15], [2.69, 1.59, 31.98], [1.33, 0.8, 29.83], [-1.37, 2.37, 40.77], [-1.37, 3.93, 38.6], [5.39, 3.15, 36.4], [-1.37, 2.37, 34.15], [-1.35, 3.94, 31.91], [5.39, 3.15, 29.78], [-0.02, 4.71, 40.77], [-0.02, 6.27, 38.6], [-1.37, 5.49, 36.4], [-0.02, 4.71, 34.15], [-0.01, 6.25, 31.91], [-1.39, 5.5, 29.69], [5.39, 0.03, 40.77], [5.39, 1.59, 38.6], [4.04, 0.81, 36.4], [5.39, 0.02, 34.15], [5.39, 1.59, 31.98], [4.04, 0.81, 29.78]], "relaxed_positions_A": [[0.01, 0.0, 7.23], [2.03, 1.17, 8.49], [2.03, 1.17, 10.91], [0.0, 2.34, 11.72], [0.0, 2.34, 14.15], [2.03, 3.51, 15.41], [0.0, 2.34, 18.97], [-2.03, 3.51, 20.23], [2.03, 3.51, 22.66], [2.02, 1.17, 23.48], [2.1, 1.21, 25.95], [-0.0, 2.39, 27.16], [-2.02, 3.51, 7.23], [0.01, 4.68, 8.49], [0.0, 4.68, 10.91], [-2.03, 5.85, 11.72], [-2.03, 5.85, 14.15], [0.0, 7.02, 15.41], [-2.03, 5.85, 18.97], [-4.05, 7.02, 20.23], [0.0, 7.02, 22.66], [-0.0, 4.68, 23.4], [0.03, 4.66, 25.8], [-1.96, 5.82, 27.14], [4.06, 0.0, 7.23], [6.09, 1.17, 8.49], [6.08, 1.17, 10.91], [4.05, 2.34, 11.72], [4.05, 2.34, 14.15], [6.08, 3.51, 15.41], [4.05, 2.34, 18.97], [2.03, 3.51, 20.23], [6.08, 3.51, 22.66], [6.08, 1.17, 23.48], [5.99, 1.22, 25.95], [4.04, 2.36, 27.47], [2.03, 3.51, 7.23], [4.06, 4.68, 8.49], [4.05, 4.68, 10.91], [2.03, 5.85, 11.72], [2.03, 5.85, 14.15], [4.05, 7.02, 15.41], [2.03, 5.85, 18.97], [0.0, 7.02, 20.23], [4.05, 7.02, 22.66], [4.05, 4.69, 23.48], [4.06, 4.61, 25.95], [1.99, 5.84, 27.16], [1.34, 2.37, 40.74], [1.33, 3.93, 38.58], [-0.02, 3.15, 36.37], [1.32, 2.37, 34.14], [1.33, 3.93, 31.89], [-0.0, 3.11, 29.7], [2.69, 4.71, 40.74], [2.69, 6.27, 38.58], [1.33, 5.49, 36.37], [2.67, 4.72, 34.14], [2.69, 6.27, 31.95], [1.37, 5.49, 29.7], [-0.02, 0.03, 40.74], [-0.02, 1.59, 38.58], [6.74, 0.81, 36.37], [8.08, 0.03, 34.16], [-0.02, 1.58, 31.95], [6.76, 0.79, 29.79], [4.04, 2.37, 40.74], [4.04, 3.93, 38.58], [2.68, 3.15, 36.37], [4.03, 2.37, 34.15], [4.04, 3.92, 31.95], [2.7, 3.14, 29.74], [-2.72, 4.71, 40.74], [-2.72, 6.27, 38.58], [4.03, 5.49, 36.37], [-2.72, 4.71, 34.14], [-2.72, 6.26, 31.96], [4.05, 5.49, 29.79], [2.69, 0.03, 40.74], [2.69, 1.59, 38.58], [1.33, 0.81, 36.37], [2.68, 0.03, 34.14], [2.69, 1.58, 31.95], [1.34, 0.79, 29.79], [-1.37, 2.37, 40.74], [-1.37, 3.93, 38.58], [5.39, 3.15, 36.37], [-1.37, 2.37, 34.15], [-1.36, 3.93, 31.9], [5.41, 3.15, 29.75], [-0.02, 4.71, 40.74], [-0.02, 6.27, 38.58], [-1.37, 5.49, 36.37], [-0.02, 4.71, 34.13], [-0.02, 6.25, 31.9], [-1.38, 5.49, 29.68], [5.39, 0.03, 40.74], [5.39, 1.59, 38.58], [4.03, 0.81, 36.37], [5.38, 0.03, 34.15], [5.39, 1.59, 31.94], [4.04, 0.79, 29.75]], "largest_force_eV_per_A": 0.035}, "run_times": ["structure search with the learned potential PET-MAD and D3 (102 atoms): 198 s on 16 vCPUs (AMD EPYC).", "r²SCAN+rVV10 potentials and edges of a bulk crystal in our DFT code (6 atoms): 5 s on 16 vCPUs (AMD EPYC).", "HSE06 band edges of a bulk crystal in our DFT code (6 atoms): 15 s on 16 vCPUs (AMD EPYC).", "r²SCAN+rVV10 relaxation of a slab in our DFT code, 3 runs (48 to 102 atoms): 47 to 295 s each on 16 vCPUs (Intel Xeon).", "r²SCAN+rVV10 single point of a slab in our DFT code (102 atoms): 410 s on 60 vCPUs (Intel Xeon).", "r²SCAN+rVV10 single point of a slab in our DFT code, 2 runs (48 to 54 atoms): 49 to 157 s each on 16 vCPUs (Intel Xeon)."]}